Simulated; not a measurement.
{"property": "segregation of a dopant, solute or vacancy to a planar fault", "host": "AlAs", "host_structure": "zinc-blende", "fault": "antiphase boundary on (1 1 0)", "guest": "Ge on a site of Al, at a charge of +1", "series": ["Guests on sites of Al at the antiphase boundary on (1 1 0) in zinc-blende AlAs"], "definition": "A segregation energy is that of the cell with the guest at a site, less that with it at the reference, 9.1 Å from the fault's middle. A negative one means that the fault binds the guest. The two elements change places across the boundary, so that as built like atoms bond, as many of each. As the clean fault relaxed, its two sides moved 0.4 Å sideways from the ideal structure's. The cell has a uniform background of opposite charge, and no free carriers. The record is for this charge alone, which needn't be the stable one.", "method": "r²SCAN, with plane waves and PAW, in a fixed periodic cell of 216 sites, in which the faults lie 18 Å apart and the guest 11.4 Å from its images. The learned potential PET-MAD, which knows no charge, relaxed 20 starts, with the guest or its neighbours pushed off each site. r²SCAN relaxed every atom, from each ideal site, shaken and without symmetry. The plane waves faded out smoothly about a cutoff of 390 eV, with Gaussian smearing of 0.01 eV, and energies are taken to zero width. The k-mesh was 2×2×1, shifted off Γ. The DFT code's search for lower electronic states ran on each final structure, and included magnetic ones. HSE06 and PBEsol repeated the main sites as single points on r²SCAN's structures, at 300 and 300 eV. The structures were scaled by 0.999 for PBEsol, which brings the pure host to that functional's own volume. There is no spin–orbit coupling, and no vibration or temperature. Neighbours are listed out to 3.00 Å, or to 1.22 times the nearest one's distance if that is more.", "known_errors": "No segregation energy has been checked against a measurement. Wider or longer cells moved ten guests' energies by 0.003 eV (3%) on average, and at most by 0.019. A search with about three times the starts, and harder shakes, changed one of 32 cases drawn at random by over 0.01 eV: an interstitial H, by 0.08. None of those guests had a lone pair.", "doubts": ["Some of these results are doubtful; see the notes after them."], "segregation_energy_on_the_site_nearest_the_fault's_middle_eV": {"r2SCAN": -0.928, "HSE06": -0.864, "PBEsol": -0.799}, "agreement": "The methods agree on the sign. They span 0.129, or 15% of their mean size.", "sites": [{"height_ang": -0.99, "segregation_energy_eV": {"r2SCAN": -0.928, "HSE06": -0.864, "PBEsol": -0.799}, "r2SCAN": {"without_the_guest": {"neighbours_ang": "1 As at 2.462, 2 As at 2.484, 1 Al at 2.539"}, "neighbours_ang": "1 As at 2.459, 2 As at 2.487, 1 Al at 2.539", "move_off_the_site_ang": 0.06, "gap_on_a_mesh_that_misses_the_band_edges_eV": 1.2}}, {"height_ang": -3.05, "segregation_energy_eV": {"r2SCAN": -0.014, "HSE06": 0.006, "PBEsol": -0.011}, "r2SCAN": {"without_the_guest": {"neighbours_ang": "2 As at 2.451, 1 As at 2.470, 1 As at 2.492"}, "neighbours_ang": "2 As at 2.461, 1 As at 2.470, 1 As at 2.501", "move_off_the_site_ang": 0.01, "gap_on_a_mesh_that_misses_the_band_edges_eV": 0.94}}, {"height_ang": -5.09, "segregation_energy_eV": {"r2SCAN": -0.045}, "r2SCAN": {"without_the_guest": {"neighbours_ang": "1 As at 2.444, 3 As at 2.457"}, "neighbours_ang": "1 As at 2.448, 1 As at 2.455, 2 As at 2.465", "move_off_the_site_ang": 0.01, "gap_on_a_mesh_that_misses_the_band_edges_eV": 1.14}}, {"height_ang": -7.07, "segregation_energy_eV": {"r2SCAN": 0.033}, "r2SCAN": {"without_the_guest": {"neighbours_ang": "2 As at 2.458, 2 As at 2.467"}, "neighbours_ang": "3 As at 2.464, 1 As at 2.468", "move_off_the_site_ang": 0.0, "gap_on_a_mesh_that_misses_the_band_edges_eV": 1.08}}, {"height_ang": 9.09, "role": "the reference", "stands_at_eV": 0.0, "r2SCAN": {"without_the_guest": {"neighbours_ang": "2 As at 2.453, 2 As at 2.460"}, "neighbours_ang": "2 As at 2.455, 2 As at 2.465", "move_off_the_site_ang": 0.01, "gap_on_a_mesh_that_misses_the_band_edges_eV": 1.22}}], "clean_fault_r2SCAN": {"energy_mJ_per_m2": 978, "expansion_along_the_normal_ang": 0.1, "volume_for_each_site_ang3": 23.02}, "perfect_crystal_r2SCAN": {"space_group": "F-43m (216)", "unstrained_cell_to_which_the_indices_refer": {"a_ang": 5.679, "b_ang": 5.679, "c_ang": 5.679, "alpha": 90.0, "beta": 90.0, "gamma": 90.0}, "bulk_modulus_at_fixed_shape_and_sites_GPa": 76, "unstrained_gap_eV": 1.81}, "structures_r2SCAN": {"about": "The atoms are those nearest the guest, in Å from it, with z along the fault's normal.", "cell_ang": [[0.0, 11.358, 0.0], [-12.047, 0.0, 0.0], [0.0, 0.0, 36.341]], "at_a_height_of_-0.99_ang": ["Ge 0.000 0.000 0.000", "As 0.000 -1.248 -2.119", "As 2.000 1.473 -0.124", "As -2.000 1.473 -0.124", "Al 0.000 -1.580 1.988", "As 2.000 2.659 2.034", "As -1.999 2.659 2.034", "Al -2.035 -2.664 -2.092", "Al 2.036 -2.664 -2.092", "As 0.000 -0.248 4.026", "Al 4.039 0.002 -0.043", "Al -4.039 0.001 -0.043", "As 2.015 -2.999 2.005", "As -2.015 -2.999 2.005", "Al 0.000 0.188 -4.142", "Al 1.988 3.020 -2.126", "Al -1.988 3.020 -2.126"], "at_the_reference": ["Ge 0.000 0.000 0.000", "As 0.000 1.411 2.009", "As 0.001 1.412 -2.008", "As 2.011 -1.425 0.001", "As -2.011 -1.426 0.001", "Al 0.000 -0.040 -4.025", "Al 0.000 -0.040 4.026", "Al -2.036 2.844 -2.007", "Al -2.036 2.843 2.008", "Al 2.037 2.844 -2.006", "Al 2.036 2.844 2.008", "Al -4.036 0.030 0.001", "Al 4.037 0.030 0.001", "Al 1.995 -2.850 -2.050", "Al -1.995 -2.850 -2.050", "Al 1.995 -2.850 2.052", "Al -1.994 -2.851 2.052"]}, "notes_on_the_results": {"doubts": ["The two farthest sites differ by 0.033 eV, or 4% of the largest energy near the fault, so the reference is that uncertain."]}, "run_times": ["r²SCAN relaxation of the perfect crystal, in the DFT code (2 atoms): 7 s on 8 vCPUs (AMD EPYC).", "a search of a boundary's structures on the learned potential PET-MAD (36 atoms): 32 s on 16 vCPUs (AMD EPYC).", "r²SCAN relaxation of a fault, with single points of it and of the perfect crystal, in the DFT code (36 atoms): 266 s on 16 vCPUs (AMD EPYC).", "a search of a guest's sites and forms on the learned potential PET-MAD (216 atoms): 90 s on 16 vCPUs (AMD EPYC).", "r²SCAN runs of the wide cell without a guest, in the DFT code, 2 runs (216 atoms): 58 to 139 s each on 16 vCPUs (AMD EPYC, AMD EPYC 9755).", "r²SCAN relaxation and single point of a guest at one site, in the DFT code, 5 runs (216 atoms): 373 to 1,424 s each on 16 vCPUs (AMD EPYC, Intel Xeon).", "HSE06 single points on r²SCAN's structures, in the DFT code (216 atoms): 55 s on one H100.", "PBEsol search for the perfect crystal's volume, in the DFT code (2 atoms): 4 s on 8 vCPUs (AMD EPYC).", "PBEsol single points on r²SCAN's structures, in the DFT code, 3 runs (216 atoms): 247 to 290 s each on 16 vCPUs (Intel Xeon)."]}